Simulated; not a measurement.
{"material": "I4/mmm In(001) on I4/mcm AgAuF₄(112)", "family": "metals on semiconductors and insulators", "design": {"substrate": "AgAuF4", "film": "In", "fit": 1}, "method": "Our DFT code. r²SCAN+rVV10 with PAW at 480 eV and a dipole correction, on two stoichiometric slabs that meet at one interface, in vacuum. A metal's slab is about 12 Å thick, and another's about 18 to 22 Å, or less in the densest crystals. The learned potential PET-MAD, with D3, thins the strained film, relaxes each slab's far face, and searches the placings of a few stored endings. It moves a magnetic metal, and some other magnets, only as a whole, and those thin as a usual metal does. For up to three pairs of endings, DFT then relaxes up to 6 Å on each side of the interface, with the rest of the film rigid, and the same atoms of each slab alone. The values are those of the pair with the highest work of separation less the cost of its two cuts, which is the potential's less what the bare slabs gain in DFT. Band edges are the unstrained bulk crystals' in HSE06, plus spin–orbit shifts from r²SCAN in VASP where an element is as heavy as Cu (in a magnet, only with Se, Br, Te or I). They are lined up by the atoms' potentials in each slab's middle, and followed to the interface along any field there. Where a metal's carriers enter r²SCAN's own bands, they are read just behind the relaxed atoms. The crystals were relaxed once beforehand in VASP's r²SCAN+rVV10, and PET-MAD ranked their faces.", "check_against_measurements": {"summary": "The barriers were compared with published measurements on 249 pairs, whatever face was measured and with a pair's two barriers related by its measured gap, and were 0.45 eV off for electrons and 0.53 for holes (root mean square), with the largest misses on wide gaps. Their differences between two substrates under one metal beat predicting none, though for electrons only narrowly without the gaps of over 5 eV, but those between two metals on one substrate didn't: they were 0.44 eV off against 0.38, though 70% of those measured at 0.2 eV or more had the right sign. The works were compared with those of 62 pairs, mostly from liquid drops on ceramics or glass and then raised by 28% (the median by which the solid metals' calculated surface energies exceed their liquids' measured surface tensions), and were 0.76 J/m² too high on average, most of all on nitrides, SiC and diamond, and their differences were worse than predicting none (1.04 against 0.54 J/m²). The dipole is unchecked. Where two metals' barriers were calculated to differ by 0.65 eV or more, the measured difference was typically a third of that, so a ranking of metals is the calculation's, and may not hold in real contacts. The 25 electron barriers that were calculated at 0.6 eV or less, with 1.5 eV or more for holes, were 0.5 eV too low on average. About a fifth of the library was added after this comparison: most of its magnets, ordered alloys and semimetals, every crystal of over 24 atoms, and those with Pr, Nd or a noble gas. Eleven electron barriers with those metals, seven of them Cr's, were then 0.77 eV off, or 0.43 without Cr on BN, which was 2.2 eV too low. Three more were stopped unfinished.", "properties": {"electron barrier": {"bar": "missed, with an error in a change of substrate of 0.63 eV, against a bar of 0.40 and 1.31 for predicting no change", "least_change_taken_as_resolved": "0.65 eV"}, "hole barrier": {"bar": "missed, with an error in a change of substrate of 0.80 eV, against a bar of 0.40 and 1.71 for predicting no change", "least_change_taken_as_resolved": "0.8 eV"}}, "failed": {"a barrier's change between two metals on one substrate": "an error of 0.44 eV, against a bar of 0.40 and 0.38 for predicting no change", "work of separation": "an error in a change of 1.04 J/m², against a bar of 0.45 and 0.54 for predicting no change"}}, "known_limit": "Against measurements of liquid metals on crystals with a gap, this method's works of separation did worse than predicting no change. They are those of ideal, clean faces, and can be many times the measured ones, above all on diamond, SiC and nitrides. Our DFT code often warns that a k-mesh, which is shifted off Γ, lacks the crystal's symmetry. For 107 bulk crystals with that warning, the HSE06 gaps were within 0.1 eV of VASP's. Its effect on the slabs is untested.", "no_result": "In the learned potential PET-MAD the two crystals' atoms mix at once, so the search found no abrupt interface.", "run_times": ["r²SCAN+rVV10 potentials and edges of a bulk crystal in our DFT code (12 atoms): 5 s on 16 vCPUs (AMD EPYC).", "HSE06 band edges of a bulk crystal in our DFT code (12 atoms): 8 s on 16 vCPUs (AMD EPYC)."]}